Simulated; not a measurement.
{"series": "Thermal ALD from Ni(Me-amd)2 and SiH3N(CH3)2", "what_changes": "the film or its face", "about": "These values are gathered from the members' own records, and the series may have further members that aren't given here. A pair of members is compared in the methods that have both. The methods disagree on it if two put it in opposite orders, each by more than any stated margin, and it's otherwise too close to tell if one is within that margin. Signs are counted likewise. A percentage is null where the mean size is within the margin. Agreement between methods doesn't show that they're right.", "quantities": [{"quantity": "the lowest temperature at which the film grows, limited or not, in K", "methods_and_checks": ["Our own mean-field simulations of thermal ALD on one face of the film, every 25 °C from 50 to 650 °C, with rate constants from plane-wave DFT: rev-vdW-DF2's structures and vibrations, and each functional's single points. Doses are 10 Pa of the precursor for 2 s and 100 Pa of each co-reactant for 10 s. optB88-vdW is close kin to rev-vdW-DF2, and RPBE has no dispersion, which can give a molecule a false barrier to landing. The model has only the film's own surface and buries free carbon only where a quantity says so, so it can miss the decomposition that ends a real window. It assumes that by-products never return, so that an uphill cycle can run, that a dose of Si or B limits itself, and that just one layer of a compound film can react in a cycle, and mixes freely. It also assumes that H and a co-reactant's own species don't crowd the precursor's, though in DFT's layers they do. Many windows rest on that, so a note gives rev-vdW-DF2's value with shared crowding where it differs. Each cycle has its own list of steps, whose choice can change a carbon-bearing precursor's growth hundreds of times, and decide whether there is any. A full layer can jam, since a step's products need their whole size in it, which can give a false lack of growth. Growth can be very sensitive to those sizes: making one residue 7% smaller cut one cycle's a hundredfold, and giving fragments that differ only in H their own sizes, in place of one, moved some onsets by over 200 K, in several functionals alike. Growth counts as the film's where it's near its composition, the precursor doesn't go on depositing with its residues, and no one foreign solid stays favoured, with over one atom a nm² of its foreign elements on the face, through all the doses (in unlimited growth, the precursor's) of the last cycle, or of most of the last ones where they swing. One usually is after some dose, so a real film may be impure. Growth doesn't count as self-limited where a longer dose of the precursor, or of a co-reactant with Al or Zn, was found to raise the deposit steeply, to several layers. All four functionals put every checked deposition from a halide, a carbonyl or RuO4 too far uphill, by about half of its enthalpy's mean size, so a lack of growth, or etching, may be false even where they agree. This model missed our pass mark against published processes (70% of each outcome right, and temperatures within 50 K, better than guessing their median and 75% in order). So did an earlier version, whose cases guided its changes. It ran at its own doses, on flat faces, and is fitted to no case, but wasn't built blind to any. Growth counted, self-limited or not, at any temperature that the paper tried, unless one foreign solid stayed favoured. The figures are rev-vdW-DF2's. Its new cases are too few for a pass. Of 6 processes that grew the metal, it grew it in 3, but all of those are just old cases with one more dose. In 6 that grew an oxide or a nitride, it grew no metal, but nothing else either. For 7 precursors, its temperatures of decomposition were a mean 219 K from the published ones (42% of the absolute temperature; +162 K with its sign), or 120 K (23%; +40 K) if their carbon can become graphite, against 85 K for guessing their median. Many of the published ones are only upper bounds, and one is disputed. On the old cases, which are no test of the changes, it grew the metal in 19 of the 24 that did (RPBE in 4, and rev-vdW-DF2 in 2 if every adsorbate crowds every other), and wrongly in 3 of the 11 that didn't. It was off by 78 K (16%; +58 K) in 18 lowest reported temperatures of growth, against 47 K for guessing, and by 267 K (50%; +255 K) in 8 of decomposition, or 126 K (24%; +37 K) with graphite, against 86 K. Temperatures outside 50 to 650 °C count as those ends, and without graphite 9 of the 15 precursors didn't decompose below 650 °C. Most of the processes that grew the metal burn the ligands of Ru, Rh or Ir, and none confirms the model's growth from a chloride, or of a silicide or an aluminide. The model also missed our pass mark on published processes for Co, Cu, Ni, Pt, W and four nitrides, with no silicide or aluminide among them. They were listed beforehand, but the model was then changed after runs on closely related cycles, and a few weren't calculated. In rev-vdW-DF2 it grew the metal in 13 of 15 that did (7 if every adsorbate crowds every other, and 4 in RPBE), though two of those were only a Cu precursor's own decomposition. The count stayed at 13 until more of nitrogen's steps were added, which made it 14, but that came after these results had been seen, so the gain is no test. It grew the metal in just 2 of 12 more that had been set aside as poorer tests. It grew a conducting nitride in 2 of 10 that did, and only from 450 °C. Of 28 that gave an oxide, another nitride or nothing, it wrongly grew the conductor in 11 (4 with that crowding), and nothing in 14. With O₂ or O₃ as the only co-reactant, all 12 processes of Co, Cu, Ni and W really gave oxides, but it gave the metal in 7. It was off by a mean 122 K (23% of the absolute temperature; +89 K with its sign) in 11 lowest reported temperatures of growth, most of all on the nitrides, against 79 K for guessing their median. In 11 temperatures of decomposition, many only bounds and none on Cu or Ni, it was off by 264 K (51%; +264 K), or 135 K (26%; +84 K) with graphite, against 66 K. Those figures count as 650 °C the 2 that didn't grow below that, and the 7 that didn't decompose (1 with graphite)."], "members": [{"member": "NiSi(010)", "note": "None up to 923 K in rev-vdW-DF2, r²SCAN+rVV10, optB88-vdW and RPBE. The cycles already deposit from 348 K in rev-vdW-DF2 (solid Si3N4), 373 K in r²SCAN+rVV10 (solid Si3N4), 373 K in optB88-vdW (solid Si3N4) and 548 K in RPBE (solid C), and only the favouring of that solid keeps this from counting. How much of it would form wasn't calculated. Any metal from the precursor by itself grows at this compound face's rates, though it would soon cover the face, so such growth may be false. As the precursor lands, a ligand already lets go of much of its hold on the metal, so its binding includes that, and its first barriers aren't those of the whole molecule. Whether a search finds such a form is partly chance, and can make similar precursors' binding differ by over 2 eV. The precursor's carbon has no sink in the model's main runs, so any that stays shuts the face, and limits the growth by assumption. A lack of deposition by the precursor alone, or a window's upper end, is therefore no sign that it's stable. In the other limit, if its carbon can also become graphite with no barrier, which may be too easy, the precursor alone first goes on depositing at 175 °C in rev-vdW-DF2. Only bare C atoms and chains become graphite, so any other fragments can jam the face, and delay that by over 100 K. At 100 °C in RPBE, where no growth is given, Ni starts to deposit within 200 more cycles, though perhaps not as the pure film. A functional was run so long at one temperature at most, so growth may start late at others too. At 225 °C in rev-vdW-DF2; 250 °C in RPBE the cycles don't settle, but swing, and their mean is given. Such swings need the model's uniform layer, and may not be real. In rev-vdW-DF2 at 250 to 300 and 350 to 400 °C a dose converts or removes nearly all of the main solid in the one layer within reach, so with a deeper reach it might go on. Near or below the simulated amounts of Ni* and N*, DFT's layers rebuild the face or react, so their saturation is unsure, and a real face may go on reacting."}, {"member": "NiSi(111)", "note": "None up to 923 K in rev-vdW-DF2, r²SCAN+rVV10, optB88-vdW and RPBE. The cycles already deposit from 498 K in optB88-vdW (solid C) and 473 K in RPBE (solid C), and only the favouring of that solid keeps this from counting. How much of it would form wasn't calculated. Any metal from the precursor by itself grows at this compound face's rates, though it would soon cover the face, so such growth may be false. As the precursor lands, a ligand already lets go of much of its hold on the metal, so its binding includes that, and its first barriers aren't those of the whole molecule. Whether a search finds such a form is partly chance, and can make similar precursors' binding differ by over 2 eV. The precursor's carbon has no sink in the model's main runs, so any that stays shuts the face, and limits the growth by assumption. A lack of deposition by the precursor alone, or a window's upper end, is therefore no sign that it's stable. In the other limit, if its carbon can also become graphite with no barrier, which may be too easy, the precursor alone first goes on depositing at 150 °C in rev-vdW-DF2. Only bare C atoms and chains become graphite, so any other fragments can jam the face, and delay that by over 100 K. Growth counts as self-limited at 175 to 275 °C in optB88-vdW, though it's unlimited at a lower temperature. Only thresholds tell the two apart, so it may still rise in step with the dose. At 125 °C in rev-vdW-DF2, where no growth is given, Ni starts to deposit within 200 more cycles, though perhaps not as the pure film. A functional was run so long at one temperature at most, so growth may start late at others too. At 225 °C in rev-vdW-DF2; 200 and 300 °C in r²SCAN+rVV10; 150 °C in RPBE the cycles don't settle, but swing, and their mean is given. Such swings need the model's uniform layer, and may not be real. In rev-vdW-DF2 at 400 °C a dose converts or removes nearly all of the main solid in the one layer within reach, so with a deeper reach it might go on. Near or below the simulated amounts of N*, DFT's layers rebuild the face or react, so their saturation is unsure, and a real face may go on reacting."}, {"member": "NiSi₂(111)", "note": "None up to 923 K in rev-vdW-DF2, optB88-vdW and RPBE. With shared crowding, 598 K. The cycles already deposit from 423 K in rev-vdW-DF2 (solid Si3N4) and 398 K in optB88-vdW (solid Si3N4), and only the favouring of that solid keeps this from counting. How much of it would form wasn't calculated. Any metal from the precursor by itself grows at this compound face's rates, though it would soon cover the face, so such growth may be false. As the precursor lands, a ligand already lets go of much of its hold on the metal, so its binding includes that, and its first barriers aren't those of the whole molecule. Whether a search finds such a form is partly chance, and can make similar precursors' binding differ by over 2 eV. The precursor's carbon has no sink in the model's main runs, so any that stays shuts the face, and limits the growth by assumption. A lack of deposition by the precursor alone, or a window's upper end, is therefore no sign that it's stable. In the other limit, if its carbon can also become graphite with no barrier, which may be too easy, the precursor alone first goes on depositing at 325 °C in rev-vdW-DF2. Only bare C atoms and chains become graphite, so any other fragments can jam the face, and delay that by over 100 K. Growth counts as self-limited at 250 °C in rev-vdW-DF2; 250 °C in optB88-vdW, but may not be saturated, since at up to 100 K less the deposit rises steeply with a longer dose. In rev-vdW-DF2 at 275 to 400 °C a dose converts or removes nearly all of the main solid in the one layer within reach, so with a deeper reach it might go on. Near or below the simulated amounts of Ni*, DFT's layers rebuild the face or react, so their saturation is unsure, and a real face may go on reacting.", "r²SCAN+rVV10": 423.0}, {"member": "δ-Ni₂Si(100)", "note": "None up to 923 K in rev-vdW-DF2, r²SCAN+rVV10 and optB88-vdW. With shared crowding, 323 K. Any metal from the precursor by itself grows at this compound face's rates, though it would soon cover the face, so such growth may be false. As the precursor lands, a ligand already lets go of much of its hold on the metal, so its binding includes that, and its first barriers aren't those of the whole molecule. Whether a search finds such a form is partly chance, and can make similar precursors' binding differ by over 2 eV. The precursor's carbon has no sink in the model's main runs, so any that stays shuts the face, and limits the growth by assumption. A lack of deposition by the precursor alone, or a window's upper end, is therefore no sign that it's stable. In the other limit, if its carbon can also become graphite with no barrier, which may be too easy, the precursor alone first goes on depositing at 50 °C in rev-vdW-DF2. Only bare C atoms and chains become graphite, so any other fragments can jam the face, and delay that by over 100 K. In rev-vdW-DF2 at 125 to 150 °C a dose converts or removes nearly all of the main solid in the one layer within reach, so with a deeper reach it might go on. Near or below the simulated amounts of Si*, DFT's layers rebuild the face or react, so their saturation is unsure, and a real face may go on reacting.", "RPBE": 573.0}]}, {"quantity": "the lowest temperature at which the precursor by itself goes on depositing its metal, or a carbide, nitride, oxide or phosphide of it, in K", "methods_and_checks": ["Our own mean-field simulations of thermal ALD on one face of the film, every 25 °C from 50 to 650 °C, with rate constants from plane-wave DFT: rev-vdW-DF2's structures and vibrations, and each functional's single points. Doses are 10 Pa of the precursor for 2 s and 100 Pa of each co-reactant for 10 s. optB88-vdW is close kin to rev-vdW-DF2, and RPBE has no dispersion, which can give a molecule a false barrier to landing. The model has only the film's own surface and buries free carbon only where a quantity says so, so it can miss the decomposition that ends a real window. It assumes that by-products never return, so that an uphill cycle can run, that a dose of Si or B limits itself, and that just one layer of a compound film can react in a cycle, and mixes freely. It also assumes that H and a co-reactant's own species don't crowd the precursor's, though in DFT's layers they do. Many windows rest on that, so a note gives rev-vdW-DF2's value with shared crowding where it differs. Each cycle has its own list of steps, whose choice can change a carbon-bearing precursor's growth hundreds of times, and decide whether there is any. A full layer can jam, since a step's products need their whole size in it, which can give a false lack of growth. Growth can be very sensitive to those sizes: making one residue 7% smaller cut one cycle's a hundredfold, and giving fragments that differ only in H their own sizes, in place of one, moved some onsets by over 200 K, in several functionals alike. Growth counts as the film's where it's near its composition, the precursor doesn't go on depositing with its residues, and no one foreign solid stays favoured, with over one atom a nm² of its foreign elements on the face, through all the doses (in unlimited growth, the precursor's) of the last cycle, or of most of the last ones where they swing. One usually is after some dose, so a real film may be impure. Growth doesn't count as self-limited where a longer dose of the precursor, or of a co-reactant with Al or Zn, was found to raise the deposit steeply, to several layers. All four functionals put every checked deposition from a halide, a carbonyl or RuO4 too far uphill, by about half of its enthalpy's mean size, so a lack of growth, or etching, may be false even where they agree. This model missed our pass mark against published processes (70% of each outcome right, and temperatures within 50 K, better than guessing their median and 75% in order). So did an earlier version, whose cases guided its changes. It ran at its own doses, on flat faces, and is fitted to no case, but wasn't built blind to any. Growth counted, self-limited or not, at any temperature that the paper tried, unless one foreign solid stayed favoured. The figures are rev-vdW-DF2's. Its new cases are too few for a pass. Of 6 processes that grew the metal, it grew it in 3, but all of those are just old cases with one more dose. In 6 that grew an oxide or a nitride, it grew no metal, but nothing else either. For 7 precursors, its temperatures of decomposition were a mean 219 K from the published ones (42% of the absolute temperature; +162 K with its sign), or 120 K (23%; +40 K) if their carbon can become graphite, against 85 K for guessing their median. Many of the published ones are only upper bounds, and one is disputed. On the old cases, which are no test of the changes, it grew the metal in 19 of the 24 that did (RPBE in 4, and rev-vdW-DF2 in 2 if every adsorbate crowds every other), and wrongly in 3 of the 11 that didn't. It was off by 78 K (16%; +58 K) in 18 lowest reported temperatures of growth, against 47 K for guessing, and by 267 K (50%; +255 K) in 8 of decomposition, or 126 K (24%; +37 K) with graphite, against 86 K. Temperatures outside 50 to 650 °C count as those ends, and without graphite 9 of the 15 precursors didn't decompose below 650 °C. Most of the processes that grew the metal burn the ligands of Ru, Rh or Ir, and none confirms the model's growth from a chloride, or of a silicide or an aluminide. The model also missed our pass mark on published processes for Co, Cu, Ni, Pt, W and four nitrides, with no silicide or aluminide among them. They were listed beforehand, but the model was then changed after runs on closely related cycles, and a few weren't calculated. In rev-vdW-DF2 it grew the metal in 13 of 15 that did (7 if every adsorbate crowds every other, and 4 in RPBE), though two of those were only a Cu precursor's own decomposition. The count stayed at 13 until more of nitrogen's steps were added, which made it 14, but that came after these results had been seen, so the gain is no test. It grew the metal in just 2 of 12 more that had been set aside as poorer tests. It grew a conducting nitride in 2 of 10 that did, and only from 450 °C. Of 28 that gave an oxide, another nitride or nothing, it wrongly grew the conductor in 11 (4 with that crowding), and nothing in 14. With O₂ or O₃ as the only co-reactant, all 12 processes of Co, Cu, Ni and W really gave oxides, but it gave the metal in 7. It was off by a mean 122 K (23% of the absolute temperature; +89 K with its sign) in 11 lowest reported temperatures of growth, most of all on the nitrides, against 79 K for guessing their median. In 11 temperatures of decomposition, many only bounds and none on Cu or Ni, it was off by 264 K (51%; +264 K), or 135 K (26%; +84 K) with graphite, against 66 K. Those figures count as 650 °C the 2 that didn't grow below that, and the 7 that didn't decompose (1 with graphite)."], "members": [{"member": "NiSi(010)", "note": "Any metal from the precursor by itself grows at this compound face's rates, though it would soon cover the face, so such growth may be false. As the precursor lands, a ligand already lets go of much of its hold on the metal, so its binding includes that, and its first barriers aren't those of the whole molecule. Whether a search finds such a form is partly chance, and can make similar precursors' binding differ by over 2 eV. The precursor's carbon has no sink in the model's main runs, so any that stays shuts the face, and limits the growth by assumption. A lack of deposition by the precursor alone, or a window's upper end, is therefore no sign that it's stable. In the other limit, if its carbon can also become graphite with no barrier, which may be too easy, the precursor alone first goes on depositing at 175 °C in rev-vdW-DF2. Only bare C atoms and chains become graphite, so any other fragments can jam the face, and delay that by over 100 K. Near or below the simulated amounts of Ni* and N*, DFT's layers rebuild the face or react, so their saturation is unsure, and a real face may go on reacting.", "rev-vdW-DF2": 448.0, "r²SCAN+rVV10": 473.0, "optB88-vdW": 448.0, "RPBE": 423.0}, {"member": "NiSi(111)", "note": "With shared crowding, 448 K. Any metal from the precursor by itself grows at this compound face's rates, though it would soon cover the face, so such growth may be false. As the precursor lands, a ligand already lets go of much of its hold on the metal, so its binding includes that, and its first barriers aren't those of the whole molecule. Whether a search finds such a form is partly chance, and can make similar precursors' binding differ by over 2 eV. The precursor's carbon has no sink in the model's main runs, so any that stays shuts the face, and limits the growth by assumption. A lack of deposition by the precursor alone, or a window's upper end, is therefore no sign that it's stable. In the other limit, if its carbon can also become graphite with no barrier, which may be too easy, the precursor alone first goes on depositing at 150 °C in rev-vdW-DF2. Only bare C atoms and chains become graphite, so any other fragments can jam the face, and delay that by over 100 K. Near or below the simulated amounts of N*, DFT's layers rebuild the face or react, so their saturation is unsure, and a real face may go on reacting.", "rev-vdW-DF2": 423.0, "r²SCAN+rVV10": 423.0, "optB88-vdW": 448.0, "RPBE": 523.0}, {"member": "NiSi₂(111)", "note": "With shared crowding, 748 K. Any metal from the precursor by itself grows at this compound face's rates, though it would soon cover the face, so such growth may be false. As the precursor lands, a ligand already lets go of much of its hold on the metal, so its binding includes that, and its first barriers aren't those of the whole molecule. Whether a search finds such a form is partly chance, and can make similar precursors' binding differ by over 2 eV. The precursor's carbon has no sink in the model's main runs, so any that stays shuts the face, and limits the growth by assumption. A lack of deposition by the precursor alone, or a window's upper end, is therefore no sign that it's stable. In the other limit, if its carbon can also become graphite with no barrier, which may be too easy, the precursor alone first goes on depositing at 325 °C in rev-vdW-DF2. Only bare C atoms and chains become graphite, so any other fragments can jam the face, and delay that by over 100 K. Near or below the simulated amounts of Ni*, DFT's layers rebuild the face or react, so their saturation is unsure, and a real face may go on reacting.", "rev-vdW-DF2": 598.0, "r²SCAN+rVV10": 623.0, "optB88-vdW": 573.0, "RPBE": 673.0}, {"member": "δ-Ni₂Si(100)", "note": "Perhaps lower in rev-vdW-DF2, r²SCAN+rVV10, optB88-vdW and RPBE. Any metal from the precursor by itself grows at this compound face's rates, though it would soon cover the face, so such growth may be false. As the precursor lands, a ligand already lets go of much of its hold on the metal, so its binding includes that, and its first barriers aren't those of the whole molecule. Whether a search finds such a form is partly chance, and can make similar precursors' binding differ by over 2 eV. The precursor's carbon has no sink in the model's main runs, so any that stays shuts the face, and limits the growth by assumption. A lack of deposition by the precursor alone, or a window's upper end, is therefore no sign that it's stable. In the other limit, if its carbon can also become graphite with no barrier, which may be too easy, the precursor alone first goes on depositing at 50 °C in rev-vdW-DF2. Only bare C atoms and chains become graphite, so any other fragments can jam the face, and delay that by over 100 K.", "rev-vdW-DF2": 323.0, "r²SCAN+rVV10": 323.0, "optB88-vdW": 323.0, "RPBE": 323.0}], "agreement": {"margin": 25.0, "all methods but RPBE": {"on_each_member's_sign": {"agree": 4, "disagree": 0}, "on_each_pair's_order": {"agree": 5, "disagree": 0, "too_close_to_tell": 1}}, "all methods": {"on_each_member's_sign": {"agree": 4, "disagree": 0}, "on_each_pair's_order": {"agree": 5, "disagree": 1}}, "r²SCAN+rVV10 against rev-vdW-DF2": {"on_each_member's_sign": {"agree": 4, "disagree": 0}, "on_each_pair's_order": {"agree": 5, "disagree": 0, "too_close_to_tell": 1}, "mean_difference": 12.5, "mean_absolute_difference_as_percent_of_the_mean_size": 2.8, "mean_absolute_difference_in_changes_between_members_as_percent_of_their_mean_size": 11.8}, "optB88-vdW against rev-vdW-DF2": {"on_each_member's_sign": {"agree": 4, "disagree": 0}, "on_each_pair's_order": {"agree": 5, "disagree": 0, "too_close_to_tell": 1}, "mean_difference": 0.0, "mean_absolute_difference_as_percent_of_the_mean_size": 2.8, "mean_absolute_difference_in_changes_between_members_as_percent_of_their_mean_size": 17.6}, "RPBE against rev-vdW-DF2": {"on_each_member's_sign": {"agree": 4, "disagree": 0}, "on_each_pair's_order": {"agree": 5, "disagree": 0, "too_close_to_tell": 1}, "mean_difference": 37.5, "mean_absolute_difference_as_percent_of_the_mean_size": 11.2, "mean_absolute_difference_in_changes_between_members_as_percent_of_their_mean_size": 52.9}}}, {"quantity": "the lowest temperature at which one dose of the precursor by itself leaves a C atom a nm² in broken ligands, in K", "methods_and_checks": ["Our own mean-field simulations of thermal ALD on one face of the film, every 25 °C from 50 to 650 °C, with rate constants from plane-wave DFT: rev-vdW-DF2's structures and vibrations, and each functional's single points. Doses are 10 Pa of the precursor for 2 s and 100 Pa of each co-reactant for 10 s. optB88-vdW is close kin to rev-vdW-DF2, and RPBE has no dispersion, which can give a molecule a false barrier to landing. The model has only the film's own surface and buries free carbon only where a quantity says so, so it can miss the decomposition that ends a real window. It assumes that by-products never return, so that an uphill cycle can run, that a dose of Si or B limits itself, and that just one layer of a compound film can react in a cycle, and mixes freely. It also assumes that H and a co-reactant's own species don't crowd the precursor's, though in DFT's layers they do. Many windows rest on that, so a note gives rev-vdW-DF2's value with shared crowding where it differs. Each cycle has its own list of steps, whose choice can change a carbon-bearing precursor's growth hundreds of times, and decide whether there is any. A full layer can jam, since a step's products need their whole size in it, which can give a false lack of growth. Growth can be very sensitive to those sizes: making one residue 7% smaller cut one cycle's a hundredfold, and giving fragments that differ only in H their own sizes, in place of one, moved some onsets by over 200 K, in several functionals alike. Growth counts as the film's where it's near its composition, the precursor doesn't go on depositing with its residues, and no one foreign solid stays favoured, with over one atom a nm² of its foreign elements on the face, through all the doses (in unlimited growth, the precursor's) of the last cycle, or of most of the last ones where they swing. One usually is after some dose, so a real film may be impure. Growth doesn't count as self-limited where a longer dose of the precursor, or of a co-reactant with Al or Zn, was found to raise the deposit steeply, to several layers. All four functionals put every checked deposition from a halide, a carbonyl or RuO4 too far uphill, by about half of its enthalpy's mean size, so a lack of growth, or etching, may be false even where they agree. This model missed our pass mark against published processes (70% of each outcome right, and temperatures within 50 K, better than guessing their median and 75% in order). So did an earlier version, whose cases guided its changes. It ran at its own doses, on flat faces, and is fitted to no case, but wasn't built blind to any. Growth counted, self-limited or not, at any temperature that the paper tried, unless one foreign solid stayed favoured. The figures are rev-vdW-DF2's. Its new cases are too few for a pass. Of 6 processes that grew the metal, it grew it in 3, but all of those are just old cases with one more dose. In 6 that grew an oxide or a nitride, it grew no metal, but nothing else either. For 7 precursors, its temperatures of decomposition were a mean 219 K from the published ones (42% of the absolute temperature; +162 K with its sign), or 120 K (23%; +40 K) if their carbon can become graphite, against 85 K for guessing their median. Many of the published ones are only upper bounds, and one is disputed. On the old cases, which are no test of the changes, it grew the metal in 19 of the 24 that did (RPBE in 4, and rev-vdW-DF2 in 2 if every adsorbate crowds every other), and wrongly in 3 of the 11 that didn't. It was off by 78 K (16%; +58 K) in 18 lowest reported temperatures of growth, against 47 K for guessing, and by 267 K (50%; +255 K) in 8 of decomposition, or 126 K (24%; +37 K) with graphite, against 86 K. Temperatures outside 50 to 650 °C count as those ends, and without graphite 9 of the 15 precursors didn't decompose below 650 °C. Most of the processes that grew the metal burn the ligands of Ru, Rh or Ir, and none confirms the model's growth from a chloride, or of a silicide or an aluminide. The model also missed our pass mark on published processes for Co, Cu, Ni, Pt, W and four nitrides, with no silicide or aluminide among them. They were listed beforehand, but the model was then changed after runs on closely related cycles, and a few weren't calculated. In rev-vdW-DF2 it grew the metal in 13 of 15 that did (7 if every adsorbate crowds every other, and 4 in RPBE), though two of those were only a Cu precursor's own decomposition. The count stayed at 13 until more of nitrogen's steps were added, which made it 14, but that came after these results had been seen, so the gain is no test. It grew the metal in just 2 of 12 more that had been set aside as poorer tests. It grew a conducting nitride in 2 of 10 that did, and only from 450 °C. Of 28 that gave an oxide, another nitride or nothing, it wrongly grew the conductor in 11 (4 with that crowding), and nothing in 14. With O₂ or O₃ as the only co-reactant, all 12 processes of Co, Cu, Ni and W really gave oxides, but it gave the metal in 7. It was off by a mean 122 K (23% of the absolute temperature; +89 K with its sign) in 11 lowest reported temperatures of growth, most of all on the nitrides, against 79 K for guessing their median. In 11 temperatures of decomposition, many only bounds and none on Cu or Ni, it was off by 264 K (51%; +264 K), or 135 K (26%; +84 K) with graphite, against 66 K. Those figures count as 650 °C the 2 that didn't grow below that, and the 7 that didn't decompose (1 with graphite)."], "members": [{"member": "NiSi(010)", "note": "Perhaps lower in rev-vdW-DF2, r²SCAN+rVV10, optB88-vdW and RPBE. With shared crowding, 348 K. Any metal from the precursor by itself grows at this compound face's rates, though it would soon cover the face, so such growth may be false. As the precursor lands, a ligand already lets go of much of its hold on the metal, so its binding includes that, and its first barriers aren't those of the whole molecule. Whether a search finds such a form is partly chance, and can make similar precursors' binding differ by over 2 eV. The precursor's carbon has no sink in the model's main runs, so any that stays shuts the face, and limits the growth by assumption. A lack of deposition by the precursor alone, or a window's upper end, is therefore no sign that it's stable. In the other limit, if its carbon can also become graphite with no barrier, which may be too easy, the precursor alone first goes on depositing at 175 °C in rev-vdW-DF2. Only bare C atoms and chains become graphite, so any other fragments can jam the face, and delay that by over 100 K. Near or below the simulated amounts of Ni* and N*, DFT's layers rebuild the face or react, so their saturation is unsure, and a real face may go on reacting.", "rev-vdW-DF2": 323.0, "r²SCAN+rVV10": 323.0, "optB88-vdW": 323.0, "RPBE": 323.0}, {"member": "NiSi(111)", "note": "Perhaps lower in rev-vdW-DF2, r²SCAN+rVV10, optB88-vdW and RPBE. Any metal from the precursor by itself grows at this compound face's rates, though it would soon cover the face, so such growth may be false. As the precursor lands, a ligand already lets go of much of its hold on the metal, so its binding includes that, and its first barriers aren't those of the whole molecule. Whether a search finds such a form is partly chance, and can make similar precursors' binding differ by over 2 eV. The precursor's carbon has no sink in the model's main runs, so any that stays shuts the face, and limits the growth by assumption. A lack of deposition by the precursor alone, or a window's upper end, is therefore no sign that it's stable. In the other limit, if its carbon can also become graphite with no barrier, which may be too easy, the precursor alone first goes on depositing at 150 °C in rev-vdW-DF2. Only bare C atoms and chains become graphite, so any other fragments can jam the face, and delay that by over 100 K. Near or below the simulated amounts of N*, DFT's layers rebuild the face or react, so their saturation is unsure, and a real face may go on reacting.", "rev-vdW-DF2": 323.0, "r²SCAN+rVV10": 323.0, "optB88-vdW": 323.0, "RPBE": 323.0}, {"member": "NiSi₂(111)", "note": "Perhaps lower in rev-vdW-DF2, r²SCAN+rVV10, optB88-vdW and RPBE. With shared crowding, 398 K. Any metal from the precursor by itself grows at this compound face's rates, though it would soon cover the face, so such growth may be false. As the precursor lands, a ligand already lets go of much of its hold on the metal, so its binding includes that, and its first barriers aren't those of the whole molecule. Whether a search finds such a form is partly chance, and can make similar precursors' binding differ by over 2 eV. The precursor's carbon has no sink in the model's main runs, so any that stays shuts the face, and limits the growth by assumption. A lack of deposition by the precursor alone, or a window's upper end, is therefore no sign that it's stable. In the other limit, if its carbon can also become graphite with no barrier, which may be too easy, the precursor alone first goes on depositing at 325 °C in rev-vdW-DF2. Only bare C atoms and chains become graphite, so any other fragments can jam the face, and delay that by over 100 K. Near or below the simulated amounts of Ni*, DFT's layers rebuild the face or react, so their saturation is unsure, and a real face may go on reacting.", "rev-vdW-DF2": 323.0, "r²SCAN+rVV10": 323.0, "optB88-vdW": 323.0, "RPBE": 323.0}, {"member": "δ-Ni₂Si(100)", "note": "Perhaps lower in rev-vdW-DF2, r²SCAN+rVV10, optB88-vdW and RPBE. Any metal from the precursor by itself grows at this compound face's rates, though it would soon cover the face, so such growth may be false. As the precursor lands, a ligand already lets go of much of its hold on the metal, so its binding includes that, and its first barriers aren't those of the whole molecule. Whether a search finds such a form is partly chance, and can make similar precursors' binding differ by over 2 eV. The precursor's carbon has no sink in the model's main runs, so any that stays shuts the face, and limits the growth by assumption. A lack of deposition by the precursor alone, or a window's upper end, is therefore no sign that it's stable. In the other limit, if its carbon can also become graphite with no barrier, which may be too easy, the precursor alone first goes on depositing at 50 °C in rev-vdW-DF2. Only bare C atoms and chains become graphite, so any other fragments can jam the face, and delay that by over 100 K.", "rev-vdW-DF2": 323.0, "r²SCAN+rVV10": 323.0, "optB88-vdW": 323.0, "RPBE": 323.0}], "agreement": {"margin": 25.0, "all methods but RPBE": {"on_each_member's_sign": {"agree": 4, "disagree": 0}, "on_each_pair's_order": {"agree": 0, "disagree": 0, "too_close_to_tell": 6}}, "all methods": {"on_each_member's_sign": {"agree": 4, "disagree": 0}, "on_each_pair's_order": {"agree": 0, "disagree": 0, "too_close_to_tell": 6}}, "r²SCAN+rVV10 against rev-vdW-DF2": {"on_each_member's_sign": {"agree": 4, "disagree": 0}, "on_each_pair's_order": {"agree": 0, "disagree": 0, "too_close_to_tell": 6}, "mean_difference": 0.0, "mean_absolute_difference_as_percent_of_the_mean_size": 0.0, "mean_absolute_difference_in_changes_between_members_as_percent_of_their_mean_size": null}, "optB88-vdW against rev-vdW-DF2": {"on_each_member's_sign": {"agree": 4, "disagree": 0}, "on_each_pair's_order": {"agree": 0, "disagree": 0, "too_close_to_tell": 6}, "mean_difference": 0.0, "mean_absolute_difference_as_percent_of_the_mean_size": 0.0, "mean_absolute_difference_in_changes_between_members_as_percent_of_their_mean_size": null}, "RPBE against rev-vdW-DF2": {"on_each_member's_sign": {"agree": 4, "disagree": 0}, "on_each_pair's_order": {"agree": 0, "disagree": 0, "too_close_to_tell": 6}, "mean_difference": 0.0, "mean_absolute_difference_as_percent_of_the_mean_size": 0.0, "mean_absolute_difference_in_changes_between_members_as_percent_of_their_mean_size": null}}}, {"quantity": "the lowest temperature at which the precursor by itself goes on depositing if its carbon can also become graphite with no barrier, in K", "methods_and_checks": ["Our own mean-field simulations of thermal ALD on one face of the film, every 25 °C from 50 to 650 °C, with rate constants from plane-wave DFT: rev-vdW-DF2's structures and vibrations, and each functional's single points. Doses are 10 Pa of the precursor for 2 s and 100 Pa of each co-reactant for 10 s. optB88-vdW is close kin to rev-vdW-DF2, and RPBE has no dispersion, which can give a molecule a false barrier to landing. The model has only the film's own surface and buries free carbon only where a quantity says so, so it can miss the decomposition that ends a real window. It assumes that by-products never return, so that an uphill cycle can run, that a dose of Si or B limits itself, and that just one layer of a compound film can react in a cycle, and mixes freely. It also assumes that H and a co-reactant's own species don't crowd the precursor's, though in DFT's layers they do. Many windows rest on that, so a note gives rev-vdW-DF2's value with shared crowding where it differs. Each cycle has its own list of steps, whose choice can change a carbon-bearing precursor's growth hundreds of times, and decide whether there is any. A full layer can jam, since a step's products need their whole size in it, which can give a false lack of growth. Growth can be very sensitive to those sizes: making one residue 7% smaller cut one cycle's a hundredfold, and giving fragments that differ only in H their own sizes, in place of one, moved some onsets by over 200 K, in several functionals alike. Growth counts as the film's where it's near its composition, the precursor doesn't go on depositing with its residues, and no one foreign solid stays favoured, with over one atom a nm² of its foreign elements on the face, through all the doses (in unlimited growth, the precursor's) of the last cycle, or of most of the last ones where they swing. One usually is after some dose, so a real film may be impure. Growth doesn't count as self-limited where a longer dose of the precursor, or of a co-reactant with Al or Zn, was found to raise the deposit steeply, to several layers. All four functionals put every checked deposition from a halide, a carbonyl or RuO4 too far uphill, by about half of its enthalpy's mean size, so a lack of growth, or etching, may be false even where they agree. This model missed our pass mark against published processes (70% of each outcome right, and temperatures within 50 K, better than guessing their median and 75% in order). So did an earlier version, whose cases guided its changes. It ran at its own doses, on flat faces, and is fitted to no case, but wasn't built blind to any. Growth counted, self-limited or not, at any temperature that the paper tried, unless one foreign solid stayed favoured. The figures are rev-vdW-DF2's. Its new cases are too few for a pass. Of 6 processes that grew the metal, it grew it in 3, but all of those are just old cases with one more dose. In 6 that grew an oxide or a nitride, it grew no metal, but nothing else either. For 7 precursors, its temperatures of decomposition were a mean 219 K from the published ones (42% of the absolute temperature; +162 K with its sign), or 120 K (23%; +40 K) if their carbon can become graphite, against 85 K for guessing their median. Many of the published ones are only upper bounds, and one is disputed. On the old cases, which are no test of the changes, it grew the metal in 19 of the 24 that did (RPBE in 4, and rev-vdW-DF2 in 2 if every adsorbate crowds every other), and wrongly in 3 of the 11 that didn't. It was off by 78 K (16%; +58 K) in 18 lowest reported temperatures of growth, against 47 K for guessing, and by 267 K (50%; +255 K) in 8 of decomposition, or 126 K (24%; +37 K) with graphite, against 86 K. Temperatures outside 50 to 650 °C count as those ends, and without graphite 9 of the 15 precursors didn't decompose below 650 °C. Most of the processes that grew the metal burn the ligands of Ru, Rh or Ir, and none confirms the model's growth from a chloride, or of a silicide or an aluminide. The model also missed our pass mark on published processes for Co, Cu, Ni, Pt, W and four nitrides, with no silicide or aluminide among them. They were listed beforehand, but the model was then changed after runs on closely related cycles, and a few weren't calculated. In rev-vdW-DF2 it grew the metal in 13 of 15 that did (7 if every adsorbate crowds every other, and 4 in RPBE), though two of those were only a Cu precursor's own decomposition. The count stayed at 13 until more of nitrogen's steps were added, which made it 14, but that came after these results had been seen, so the gain is no test. It grew the metal in just 2 of 12 more that had been set aside as poorer tests. It grew a conducting nitride in 2 of 10 that did, and only from 450 °C. Of 28 that gave an oxide, another nitride or nothing, it wrongly grew the conductor in 11 (4 with that crowding), and nothing in 14. With O₂ or O₃ as the only co-reactant, all 12 processes of Co, Cu, Ni and W really gave oxides, but it gave the metal in 7. It was off by a mean 122 K (23% of the absolute temperature; +89 K with its sign) in 11 lowest reported temperatures of growth, most of all on the nitrides, against 79 K for guessing their median. In 11 temperatures of decomposition, many only bounds and none on Cu or Ni, it was off by 264 K (51%; +264 K), or 135 K (26%; +84 K) with graphite, against 66 K. Those figures count as 650 °C the 2 that didn't grow below that, and the 7 that didn't decompose (1 with graphite)."], "members": [{"member": "NiSi(010)", "note": "Any metal from the precursor by itself grows at this compound face's rates, though it would soon cover the face, so such growth may be false. As the precursor lands, a ligand already lets go of much of its hold on the metal, so its binding includes that, and its first barriers aren't those of the whole molecule. Whether a search finds such a form is partly chance, and can make similar precursors' binding differ by over 2 eV. The precursor's carbon has no sink in the model's main runs, so any that stays shuts the face, and limits the growth by assumption. A lack of deposition by the precursor alone, or a window's upper end, is therefore no sign that it's stable. In the other limit, if its carbon can also become graphite with no barrier, which may be too easy, the precursor alone first goes on depositing at 175 °C in rev-vdW-DF2. Only bare C atoms and chains become graphite, so any other fragments can jam the face, and delay that by over 100 K. Near or below the simulated amounts of Ni* and N*, DFT's layers rebuild the face or react, so their saturation is unsure, and a real face may go on reacting.", "rev-vdW-DF2": 448.0, "r²SCAN+rVV10": 473.0, "optB88-vdW": 448.0, "RPBE": 423.0}, {"member": "NiSi(111)", "note": "With shared crowding, 448 K. Any metal from the precursor by itself grows at this compound face's rates, though it would soon cover the face, so such growth may be false. As the precursor lands, a ligand already lets go of much of its hold on the metal, so its binding includes that, and its first barriers aren't those of the whole molecule. Whether a search finds such a form is partly chance, and can make similar precursors' binding differ by over 2 eV. The precursor's carbon has no sink in the model's main runs, so any that stays shuts the face, and limits the growth by assumption. A lack of deposition by the precursor alone, or a window's upper end, is therefore no sign that it's stable. In the other limit, if its carbon can also become graphite with no barrier, which may be too easy, the precursor alone first goes on depositing at 150 °C in rev-vdW-DF2. Only bare C atoms and chains become graphite, so any other fragments can jam the face, and delay that by over 100 K. Near or below the simulated amounts of N*, DFT's layers rebuild the face or react, so their saturation is unsure, and a real face may go on reacting.", "rev-vdW-DF2": 423.0, "r²SCAN+rVV10": 423.0, "optB88-vdW": 448.0, "RPBE": 523.0}, {"member": "NiSi₂(111)", "note": "With shared crowding, 748 K. Any metal from the precursor by itself grows at this compound face's rates, though it would soon cover the face, so such growth may be false. As the precursor lands, a ligand already lets go of much of its hold on the metal, so its binding includes that, and its first barriers aren't those of the whole molecule. Whether a search finds such a form is partly chance, and can make similar precursors' binding differ by over 2 eV. The precursor's carbon has no sink in the model's main runs, so any that stays shuts the face, and limits the growth by assumption. A lack of deposition by the precursor alone, or a window's upper end, is therefore no sign that it's stable. In the other limit, if its carbon can also become graphite with no barrier, which may be too easy, the precursor alone first goes on depositing at 325 °C in rev-vdW-DF2. Only bare C atoms and chains become graphite, so any other fragments can jam the face, and delay that by over 100 K. Near or below the simulated amounts of Ni*, DFT's layers rebuild the face or react, so their saturation is unsure, and a real face may go on reacting.", "rev-vdW-DF2": 598.0, "r²SCAN+rVV10": 623.0, "optB88-vdW": 573.0, "RPBE": 673.0}, {"member": "δ-Ni₂Si(100)", "note": "Perhaps lower in rev-vdW-DF2, r²SCAN+rVV10, optB88-vdW and RPBE. Any metal from the precursor by itself grows at this compound face's rates, though it would soon cover the face, so such growth may be false. As the precursor lands, a ligand already lets go of much of its hold on the metal, so its binding includes that, and its first barriers aren't those of the whole molecule. Whether a search finds such a form is partly chance, and can make similar precursors' binding differ by over 2 eV. The precursor's carbon has no sink in the model's main runs, so any that stays shuts the face, and limits the growth by assumption. A lack of deposition by the precursor alone, or a window's upper end, is therefore no sign that it's stable. In the other limit, if its carbon can also become graphite with no barrier, which may be too easy, the precursor alone first goes on depositing at 50 °C in rev-vdW-DF2. Only bare C atoms and chains become graphite, so any other fragments can jam the face, and delay that by over 100 K.", "rev-vdW-DF2": 323.0, "r²SCAN+rVV10": 323.0, "optB88-vdW": 323.0, "RPBE": 323.0}], "agreement": {"margin": 25.0, "all methods but RPBE": {"on_each_member's_sign": {"agree": 4, "disagree": 0}, "on_each_pair's_order": {"agree": 5, "disagree": 0, "too_close_to_tell": 1}}, "all methods": {"on_each_member's_sign": {"agree": 4, "disagree": 0}, "on_each_pair's_order": {"agree": 5, "disagree": 1}}, "r²SCAN+rVV10 against rev-vdW-DF2": {"on_each_member's_sign": {"agree": 4, "disagree": 0}, "on_each_pair's_order": {"agree": 5, "disagree": 0, "too_close_to_tell": 1}, "mean_difference": 12.5, "mean_absolute_difference_as_percent_of_the_mean_size": 2.8, "mean_absolute_difference_in_changes_between_members_as_percent_of_their_mean_size": 11.8}, "optB88-vdW against rev-vdW-DF2": {"on_each_member's_sign": {"agree": 4, "disagree": 0}, "on_each_pair's_order": {"agree": 5, "disagree": 0, "too_close_to_tell": 1}, "mean_difference": 0.0, "mean_absolute_difference_as_percent_of_the_mean_size": 2.8, "mean_absolute_difference_in_changes_between_members_as_percent_of_their_mean_size": 17.6}, "RPBE against rev-vdW-DF2": {"on_each_member's_sign": {"agree": 4, "disagree": 0}, "on_each_pair's_order": {"agree": 5, "disagree": 0, "too_close_to_tell": 1}, "mean_difference": 37.5, "mean_absolute_difference_as_percent_of_the_mean_size": 11.2, "mean_absolute_difference_in_changes_between_members_as_percent_of_their_mean_size": 52.9}}}, {"quantity": "the width of the film's window of self-limited growth up to 400 °C, in K (25 for each temperature in it)", "methods_and_checks": ["Our own mean-field simulations of thermal ALD on one face of the film, every 25 °C from 50 to 650 °C, with rate constants from plane-wave DFT: rev-vdW-DF2's structures and vibrations, and each functional's single points. Doses are 10 Pa of the precursor for 2 s and 100 Pa of each co-reactant for 10 s. optB88-vdW is close kin to rev-vdW-DF2, and RPBE has no dispersion, which can give a molecule a false barrier to landing. The model has only the film's own surface and buries free carbon only where a quantity says so, so it can miss the decomposition that ends a real window. It assumes that by-products never return, so that an uphill cycle can run, that a dose of Si or B limits itself, and that just one layer of a compound film can react in a cycle, and mixes freely. It also assumes that H and a co-reactant's own species don't crowd the precursor's, though in DFT's layers they do. Many windows rest on that, so a note gives rev-vdW-DF2's value with shared crowding where it differs. Each cycle has its own list of steps, whose choice can change a carbon-bearing precursor's growth hundreds of times, and decide whether there is any. A full layer can jam, since a step's products need their whole size in it, which can give a false lack of growth. Growth can be very sensitive to those sizes: making one residue 7% smaller cut one cycle's a hundredfold, and giving fragments that differ only in H their own sizes, in place of one, moved some onsets by over 200 K, in several functionals alike. Growth counts as the film's where it's near its composition, the precursor doesn't go on depositing with its residues, and no one foreign solid stays favoured, with over one atom a nm² of its foreign elements on the face, through all the doses (in unlimited growth, the precursor's) of the last cycle, or of most of the last ones where they swing. One usually is after some dose, so a real film may be impure. Growth doesn't count as self-limited where a longer dose of the precursor, or of a co-reactant with Al or Zn, was found to raise the deposit steeply, to several layers. All four functionals put every checked deposition from a halide, a carbonyl or RuO4 too far uphill, by about half of its enthalpy's mean size, so a lack of growth, or etching, may be false even where they agree. This model missed our pass mark against published processes (70% of each outcome right, and temperatures within 50 K, better than guessing their median and 75% in order). So did an earlier version, whose cases guided its changes. It ran at its own doses, on flat faces, and is fitted to no case, but wasn't built blind to any. Growth counted, self-limited or not, at any temperature that the paper tried, unless one foreign solid stayed favoured. The figures are rev-vdW-DF2's. Its new cases are too few for a pass. Of 6 processes that grew the metal, it grew it in 3, but all of those are just old cases with one more dose. In 6 that grew an oxide or a nitride, it grew no metal, but nothing else either. For 7 precursors, its temperatures of decomposition were a mean 219 K from the published ones (42% of the absolute temperature; +162 K with its sign), or 120 K (23%; +40 K) if their carbon can become graphite, against 85 K for guessing their median. Many of the published ones are only upper bounds, and one is disputed. On the old cases, which are no test of the changes, it grew the metal in 19 of the 24 that did (RPBE in 4, and rev-vdW-DF2 in 2 if every adsorbate crowds every other), and wrongly in 3 of the 11 that didn't. It was off by 78 K (16%; +58 K) in 18 lowest reported temperatures of growth, against 47 K for guessing, and by 267 K (50%; +255 K) in 8 of decomposition, or 126 K (24%; +37 K) with graphite, against 86 K. Temperatures outside 50 to 650 °C count as those ends, and without graphite 9 of the 15 precursors didn't decompose below 650 °C. Most of the processes that grew the metal burn the ligands of Ru, Rh or Ir, and none confirms the model's growth from a chloride, or of a silicide or an aluminide. The model also missed our pass mark on published processes for Co, Cu, Ni, Pt, W and four nitrides, with no silicide or aluminide among them. They were listed beforehand, but the model was then changed after runs on closely related cycles, and a few weren't calculated. In rev-vdW-DF2 it grew the metal in 13 of 15 that did (7 if every adsorbate crowds every other, and 4 in RPBE), though two of those were only a Cu precursor's own decomposition. The count stayed at 13 until more of nitrogen's steps were added, which made it 14, but that came after these results had been seen, so the gain is no test. It grew the metal in just 2 of 12 more that had been set aside as poorer tests. It grew a conducting nitride in 2 of 10 that did, and only from 450 °C. Of 28 that gave an oxide, another nitride or nothing, it wrongly grew the conductor in 11 (4 with that crowding), and nothing in 14. With O₂ or O₃ as the only co-reactant, all 12 processes of Co, Cu, Ni and W really gave oxides, but it gave the metal in 7. It was off by a mean 122 K (23% of the absolute temperature; +89 K with its sign) in 11 lowest reported temperatures of growth, most of all on the nitrides, against 79 K for guessing their median. In 11 temperatures of decomposition, many only bounds and none on Cu or Ni, it was off by 264 K (51%; +264 K), or 135 K (26%; +84 K) with graphite, against 66 K. Those figures count as 650 °C the 2 that didn't grow below that, and the 7 that didn't decompose (1 with graphite)."], "members": [{"member": "NiSi(010)", "note": "Any metal from the precursor by itself grows at this compound face's rates, though it would soon cover the face, so such growth may be false. As the precursor lands, a ligand already lets go of much of its hold on the metal, so its binding includes that, and its first barriers aren't those of the whole molecule. Whether a search finds such a form is partly chance, and can make similar precursors' binding differ by over 2 eV. The precursor's carbon has no sink in the model's main runs, so any that stays shuts the face, and limits the growth by assumption. A lack of deposition by the precursor alone, or a window's upper end, is therefore no sign that it's stable. In the other limit, if its carbon can also become graphite with no barrier, which may be too easy, the precursor alone first goes on depositing at 175 °C in rev-vdW-DF2. Only bare C atoms and chains become graphite, so any other fragments can jam the face, and delay that by over 100 K. At 100 °C in RPBE, where no growth is given, Ni starts to deposit within 200 more cycles, though perhaps not as the pure film. A functional was run so long at one temperature at most, so growth may start late at others too. At 225 °C in rev-vdW-DF2; 250 °C in RPBE the cycles don't settle, but swing, and their mean is given. Such swings need the model's uniform layer, and may not be real. In rev-vdW-DF2 at 250 to 300 and 350 to 400 °C a dose converts or removes nearly all of the main solid in the one layer within reach, so with a deeper reach it might go on. Near or below the simulated amounts of Ni* and N*, DFT's layers rebuild the face or react, so their saturation is unsure, and a real face may go on reacting.", "rev-vdW-DF2": 0.0, "r²SCAN+rVV10": 0.0, "optB88-vdW": 0.0, "RPBE": 0.0}, {"member": "NiSi(111)", "note": "Any metal from the precursor by itself grows at this compound face's rates, though it would soon cover the face, so such growth may be false. As the precursor lands, a ligand already lets go of much of its hold on the metal, so its binding includes that, and its first barriers aren't those of the whole molecule. Whether a search finds such a form is partly chance, and can make similar precursors' binding differ by over 2 eV. The precursor's carbon has no sink in the model's main runs, so any that stays shuts the face, and limits the growth by assumption. A lack of deposition by the precursor alone, or a window's upper end, is therefore no sign that it's stable. In the other limit, if its carbon can also become graphite with no barrier, which may be too easy, the precursor alone first goes on depositing at 150 °C in rev-vdW-DF2. Only bare C atoms and chains become graphite, so any other fragments can jam the face, and delay that by over 100 K. Growth counts as self-limited at 175 to 275 °C in optB88-vdW, though it's unlimited at a lower temperature. Only thresholds tell the two apart, so it may still rise in step with the dose. At 125 °C in rev-vdW-DF2, where no growth is given, Ni starts to deposit within 200 more cycles, though perhaps not as the pure film. A functional was run so long at one temperature at most, so growth may start late at others too. At 225 °C in rev-vdW-DF2; 200 and 300 °C in r²SCAN+rVV10; 150 °C in RPBE the cycles don't settle, but swing, and their mean is given. Such swings need the model's uniform layer, and may not be real. In rev-vdW-DF2 at 400 °C a dose converts or removes nearly all of the main solid in the one layer within reach, so with a deeper reach it might go on. Near or below the simulated amounts of N*, DFT's layers rebuild the face or react, so their saturation is unsure, and a real face may go on reacting.", "rev-vdW-DF2": 0.0, "r²SCAN+rVV10": 0.0, "optB88-vdW": 0.0, "RPBE": 0.0}, {"member": "NiSi₂(111)", "note": "With shared crowding, 25 K. Any metal from the precursor by itself grows at this compound face's rates, though it would soon cover the face, so such growth may be false. As the precursor lands, a ligand already lets go of much of its hold on the metal, so its binding includes that, and its first barriers aren't those of the whole molecule. Whether a search finds such a form is partly chance, and can make similar precursors' binding differ by over 2 eV. The precursor's carbon has no sink in the model's main runs, so any that stays shuts the face, and limits the growth by assumption. A lack of deposition by the precursor alone, or a window's upper end, is therefore no sign that it's stable. In the other limit, if its carbon can also become graphite with no barrier, which may be too easy, the precursor alone first goes on depositing at 325 °C in rev-vdW-DF2. Only bare C atoms and chains become graphite, so any other fragments can jam the face, and delay that by over 100 K. Growth counts as self-limited at 250 °C in rev-vdW-DF2; 250 °C in optB88-vdW, but may not be saturated, since at up to 100 K less the deposit rises steeply with a longer dose. In rev-vdW-DF2 at 275 to 400 °C a dose converts or removes nearly all of the main solid in the one layer within reach, so with a deeper reach it might go on. Near or below the simulated amounts of Ni*, DFT's layers rebuild the face or react, so their saturation is unsure, and a real face may go on reacting.", "rev-vdW-DF2": 0.0, "r²SCAN+rVV10": 50.0, "optB88-vdW": 0.0, "RPBE": 0.0}, {"member": "δ-Ni₂Si(100)", "note": "Any metal from the precursor by itself grows at this compound face's rates, though it would soon cover the face, so such growth may be false. As the precursor lands, a ligand already lets go of much of its hold on the metal, so its binding includes that, and its first barriers aren't those of the whole molecule. Whether a search finds such a form is partly chance, and can make similar precursors' binding differ by over 2 eV. The precursor's carbon has no sink in the model's main runs, so any that stays shuts the face, and limits the growth by assumption. A lack of deposition by the precursor alone, or a window's upper end, is therefore no sign that it's stable. In the other limit, if its carbon can also become graphite with no barrier, which may be too easy, the precursor alone first goes on depositing at 50 °C in rev-vdW-DF2. Only bare C atoms and chains become graphite, so any other fragments can jam the face, and delay that by over 100 K. In rev-vdW-DF2 at 125 to 150 °C a dose converts or removes nearly all of the main solid in the one layer within reach, so with a deeper reach it might go on. Near or below the simulated amounts of Si*, DFT's layers rebuild the face or react, so their saturation is unsure, and a real face may go on reacting.", "rev-vdW-DF2": 0.0, "r²SCAN+rVV10": 0.0, "optB88-vdW": 0.0, "RPBE": 0.0}], "agreement": {"margin": 25.0, "all methods but RPBE": {"on_each_member's_sign": {"agree": 0, "disagree": 0, "too_close_to_tell": 4}, "on_each_pair's_order": {"agree": 0, "disagree": 0, "too_close_to_tell": 6}}, "all methods": {"on_each_member's_sign": {"agree": 0, "disagree": 0, "too_close_to_tell": 4}, "on_each_pair's_order": {"agree": 0, "disagree": 0, "too_close_to_tell": 6}}, "r²SCAN+rVV10 against rev-vdW-DF2": {"on_each_member's_sign": {"agree": 0, "disagree": 0, "too_close_to_tell": 4}, "on_each_pair's_order": {"agree": 0, "disagree": 0, "too_close_to_tell": 6}, "mean_difference": 12.5, "mean_absolute_difference_as_percent_of_the_mean_size": null, "mean_absolute_difference_in_changes_between_members_as_percent_of_their_mean_size": null}, "optB88-vdW against rev-vdW-DF2": {"on_each_member's_sign": {"agree": 0, "disagree": 0, "too_close_to_tell": 4}, "on_each_pair's_order": {"agree": 0, "disagree": 0, "too_close_to_tell": 6}, "mean_difference": 0.0, "mean_absolute_difference_as_percent_of_the_mean_size": null, "mean_absolute_difference_in_changes_between_members_as_percent_of_their_mean_size": null}, "RPBE against rev-vdW-DF2": {"on_each_member's_sign": {"agree": 0, "disagree": 0, "too_close_to_tell": 4}, "on_each_pair's_order": {"agree": 0, "disagree": 0, "too_close_to_tell": 6}, "mean_difference": 0.0, "mean_absolute_difference_as_percent_of_the_mean_size": null, "mean_absolute_difference_in_changes_between_members_as_percent_of_their_mean_size": null}}}]}